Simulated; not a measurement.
{"property": "wetting of a surface by a metal: the energies of its first pseudomorphic layers", "metal": "Os", "substrate": "bare WC(0001), ending in W", "series": ["Whole layers on bare WC(0001), ending in W, by the metal", "Whole layers of Os, by the substrate"], "slab": "The slab was cut from the bulk crystal, with 7 atomic layers, and W outermost on both sides. The lowest 3 are held at the bulk's places. Its cell has 7 atoms.", "method": "Plane-wave PAW DFT in our DFT code, with a dipole correction, a 16×16 k-mesh and 0.15 eV of Gaussian smearing, from which the energies are extrapolated to none. r²SCAN+rVV10 (cutoff 570 eV) chose the structures. PBEsol (420 eV), rev-vdW-DF2 (420 eV) and RPBE (420 eV) relaxed those again wherever they give a value, with no wider search. All are on r²SCAN+rVV10's lattice. r²SCAN+rVV10 in VASP (600 eV) gives single points on r²SCAN+rVV10's structures, for which two starts of the spins were tried. In our DFT code each final energy had a search for lower electronic states with collinear spins, which doesn't try every magnetic order. There is no spin–orbit, zero-point or thermal term, and no vibrations were calculated. The free atom is in each method's lowest state, which needn't be the real atom's.", "search": "Each layer has one atom in the face's smallest cell. It was relaxed from several symmetric places on each of the lowest stacks so far. Each method then relaxed the best again from a shifted start with no symmetry, while the other places may be saddles. The face's smallest cell allows nothing with a longer period, such as a slightly denser or looser layer, a dislocation, a ripple, or an alloy or antiferromagnetic order within a layer, any of which could lie lower. The clean face is unreconstructed too, which favours wetting where the real one reconstructs.", "definitions": "A layer's energy is the best stack's with it less the best without it, for each atom, over the unstrained bulk metal. If the first is negative, a whole layer is lower than large islands on this bare surface, so the metal wets it in equilibrium. If it's positive, this pseudomorphic layer alone doesn't wet.", "known_errors": "This method missed our own mark against measurements. In r²SCAN+rVV10 the first layer's sign gave the observed growth in 29 of 35 pairs, and wrongly said 'wets' in 1 and 'does not wet' in 5, while guessing that metals alone are wetted gets 29. Most of the latter misses are cobalt's. Real growth needn't be in equilibrium, and no nitride or carbide was among those pairs. On twelve of their own faces, metals' layers, which should be zero, were within 0.04 eV of it (about 1% of their cohesive energies). The smallest cell can hold a layer that isn't stable. ", "layers'_energies_over_the_bulk_metal_eV": {"layer 1": {"r²SCAN+rVV10": -0.08, "PBEsol": -0.06, "rev-vdW-DF2": -0.14, "RPBE": -0.17}, "layer 2": {"r²SCAN+rVV10": 0.63, "PBEsol": 0.58, "rev-vdW-DF2": 0.52, "RPBE": 0.46}, "layer 3": {"r²SCAN+rVV10": 0.16, "PBEsol": 0.16, "rev-vdW-DF2": 0.11, "RPBE": 0.07}}, "agreement_on_the_sign": {"layer 1": "all 4 methods agree", "layer 2": "all 4 methods agree", "layer 3": "all 4 methods agree"}, "first_layer's_change_of_the_surface_energy_J_per_m2": {"r²SCAN+rVV10": -0.18, "PBEsol": -0.12, "rev-vdW-DF2": -0.32, "RPBE": -0.38}, "first_layer's_binding_against_free_atoms_eV": {"r²SCAN+rVV10": 8.64, "PBEsol": 9.52, "rev-vdW-DF2": 8.86, "RPBE": 7.77, "r²SCAN+rVV10 in VASP": 8.57}, "free_atom's_unpaired_electrons": {"r²SCAN+rVV10": 4.0, "PBEsol": 4.0, "rev-vdW-DF2": 4.0, "RPBE": 4.0, "r²SCAN+rVV10 in VASP": 4.0}, "bulk_metal_cohesive_energy_eV": {"r²SCAN+rVV10": 8.56, "PBEsol": 9.46, "rev-vdW-DF2": 8.71, "RPBE": 7.59}, "in_r²SCAN+rVV10": {"surface_cell_ang": [[2.518, 1.454], [-2.518, 1.454]], "bulk_metal": "hcp, with a = 2.731 Å and c = 4.309 Å", "principal_strains_of_the_layers_percent": {"against its own hcp (0001)": [6.5, 6.5]}, "clean_slab": {"work_function_eV": 5.12}, "with 1 layer": {"neighbours_beneath_from_the_first_layer_up": ["3 W at 2.63 Å, and straight above C at a depth of 3.46 Å"], "top_layer's_other_places_over_this_one_eV": {"3 W at 2.64 Å": 0.32}, "bader_charges_from_the_first_layer_up_e": [-0.48], "Hirshfeld_moments_from_the_first_layer_up_muB": [0.0], "top_layer's_d_band_centre_within_-10_to_8_eV_of_the_Fermi_level_eV": -0.97, "work_function_eV": 4.55, "atoms_ang": ["W 0.000 0.000 2.000", "C -0.839 1.454 3.416", "W 0.000 0.000 4.833", "C -0.839 1.454 6.237", "W 0.000 0.000 7.673", "C -0.839 1.454 9.060", "W 0.001 0.001 10.496", "Os 1.679 0.001 12.520"]}, "with 2 layers": {"neighbours_beneath_from_the_first_layer_up": ["3 W at 2.76 Å, and straight above C at a depth of 3.59 Å", "3 Os at 2.60 Å, and straight above W at a depth of 4.18 Å"], "bader_charges_from_the_first_layer_up_e": [-0.23, -0.1], "Hirshfeld_moments_from_the_first_layer_up_muB": [0.0, 0.0], "top_layer's_d_band_centre_within_-10_to_8_eV_of_the_Fermi_level_eV": -1.53, "work_function_eV": 5.02, "atoms_ang": ["W 0.000 0.000 2.000", "C -0.839 1.454 3.416", "W 0.000 0.000 4.833", "C -0.839 1.454 6.249", "W 0.000 0.000 7.672", "C -0.839 1.454 9.090", "W 0.000 0.000 10.491", "Os 1.678 0.000 12.683", "Os 5.035 0.000 14.668"]}, "with 3 layers": {"neighbours_beneath_from_the_first_layer_up": ["3 W at 2.76 Å, and straight above C at a depth of 3.59 Å", "3 Os at 2.68 Å, and straight above W at a depth of 4.28 Å", "3 Os at 2.59 Å, and straight above Os at a depth of 4.06 Å"], "bader_charges_from_the_first_layer_up_e": [-0.37, 0.11, -0.1], "Hirshfeld_moments_from_the_first_layer_up_muB": [0.0, 0.0, 0.0], "top_layer's_d_band_centre_within_-10_to_8_eV_of_the_Fermi_level_eV": -1.61, "work_function_eV": 5.18, "atoms_ang": ["W 0.000 0.000 2.000", "C -0.839 1.454 3.416", "W 0.000 0.000 4.833", "C -0.840 1.453 6.248", "W -0.001 0.000 7.670", "C -0.841 1.453 9.087", "W -0.002 -0.001 10.482", "Os 1.674 -0.001 12.672", "Os 5.030 -0.002 14.761", "Os 6.708 -0.002 16.736"]}}, "run_times": ["r²SCAN+rVV10 relaxation of a clean slab in our DFT code (7 atoms): 46 s on 16 vCPUs (AMD EPYC).", "r²SCAN+rVV10 relaxation of whole layers, with the search for lower states, in our DFT code, 22 runs (8 to 10 atoms): 156 to 431 s each on 8 vCPUs (AMD EPYC, Intel Xeon).", "r²SCAN+rVV10 relaxation of whole layers from a shifted start, with no symmetry, in our DFT code, 3 runs (8 to 10 atoms): 56 to 71 s each on 8 vCPUs (AMD EPYC).", "PBEsol relaxation of a clean slab in our DFT code (7 atoms): 4 s on 16 vCPUs (AMD EPYC).", "PBEsol relaxation of whole layers, with the search for lower states, in our DFT code, 3 runs (8 to 10 atoms): 64 to 101 s each on 8 vCPUs (AMD EPYC).", "PBEsol relaxation of whole layers from a shifted start, with no symmetry, in our DFT code, 3 runs (8 to 10 atoms): 31 to 59 s each on 8 vCPUs (AMD EPYC).", "rev-vdW-DF2 relaxation of a clean slab in our DFT code (7 atoms): 7 s on 16 vCPUs (AMD EPYC).", "rev-vdW-DF2 relaxation of whole layers, with the search for lower states, in our DFT code, 3 runs (8 to 10 atoms): 68 to 126 s each on 8 vCPUs (AMD EPYC, Intel Xeon).", "rev-vdW-DF2 relaxation of whole layers from a shifted start, with no symmetry, in our DFT code, 3 runs (8 to 10 atoms): 35 to 39 s each on 8 vCPUs (AMD EPYC).", "RPBE relaxation of a clean slab in our DFT code (7 atoms): 4 s on 16 vCPUs (AMD EPYC).", "RPBE relaxation of whole layers, with the search for lower states, in our DFT code, 3 runs (8 to 10 atoms): 67 to 113 s each on 8 vCPUs (AMD EPYC).", "RPBE relaxation of whole layers from a shifted start, with no symmetry, in our DFT code, 3 runs (8 to 10 atoms): 32 to 42 s each on 8 vCPUs (AMD EPYC).", "r²SCAN+rVV10 single point of a clean slab, with the search for lower states, in our DFT code (7 atoms): 57 s on 16 vCPUs (AMD EPYC).", "r²SCAN+rVV10 states of a free atom in our DFT code (1 atoms): 363 s on 8 vCPUs (AMD EPYC).", "r²SCAN+rVV10 relaxation of a bulk metal in our DFT code (2 atoms): 18 s on 8 vCPUs (AMD EPYC).", "PBEsol single point of a clean slab, with the search for lower states, in our DFT code (7 atoms): 22 s on 16 vCPUs (AMD EPYC).", "PBEsol states of a free atom in our DFT code (1 atoms): 23 s on 8 vCPUs (AMD EPYC).", "PBEsol relaxation of a bulk metal in our DFT code (2 atoms): 9 s on 8 vCPUs (AMD EPYC).", "rev-vdW-DF2 single point of a clean slab, with the search for lower states, in our DFT code (7 atoms): 25 s on 16 vCPUs (AMD EPYC).", "rev-vdW-DF2 states of a free atom in our DFT code (1 atoms): 43 s on 8 vCPUs (AMD EPYC).", "rev-vdW-DF2 relaxation of a bulk metal in our DFT code (2 atoms): 17 s on 8 vCPUs (AMD EPYC).", "RPBE single point of a clean slab, with the search for lower states, in our DFT code (7 atoms): 21 s on 16 vCPUs (AMD EPYC).", "RPBE states of a free atom in our DFT code (1 atoms): 55 s on 8 vCPUs (AMD EPYC).", "RPBE relaxation of a bulk metal in our DFT code (2 atoms): 9 s on 8 vCPUs (AMD EPYC)."]}